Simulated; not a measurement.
{"title": "Diffusion of W through C49 TiSi₂, as an interstitial", "series": ["Guests in C49 TiSi₂, between the sites", "W in silicides, between the sites"], "method": "Plane-wave PAW DFT in our DFT code, in a neutral periodic cell of the ideal crystal, of fixed size, at 0 K, with no zero-point energy or spin–orbit coupling. The learned potential PET-OMat-S 1.0 proposed starting structures, and gives none of the values. r²SCAN relaxed them with quicker settings: a 2×2×2 k-mesh, a smearing of 0.2 eV, coarser grids, larger cores for a host's late metals, and plane waves that fade out around 390 eV. r²SCAN's energies are single points at those structures, on a 5×5×5 mesh (interpolated from a coarser one) with that cutoff at 390 eV and a search for lower electronic and magnetic states, and are extrapolated from a smearing of 0.1 eV to none. PBEsol, RPBE and optB86b-vdW gave single points on the coarse mesh, with spin only where r²SCAN has moments and with those structures stretched to each one's own lattice, and take r²SCAN's correction for the mesh.", "search": "The potential found 28 forms and tried 99 paths between them. r²SCAN then made 26 relaxations, screened the saddles that could matter by single points, and made 7 climbing-image elastic bands, from bent starts. No saddle's vibrations were calculated. The search lets the guest push out a host atom that stays near, but adds no other defect to the ideal crystal. This is diffusion through the perfect lattice, while in a real film grain boundaries are often much faster.", "definitions": "The migration barrier is the highest saddle of the lowest path found on which the guest can travel without end, over the defect's lowest form. The highest saddle over the guest's own element is the solution energy plus the barrier. The guest comes from body-centred cubic W. A relaxation volume is by how much the defect would swell the crystal at a fixed shape (which the bulk modulus also assumes), and directions are on the conventional cell's three axes.", "known_errors": "Interstitials' barriers in compounds haven't been checked against measurements. In tests, a final mesh 1.6 times as dense moved 9 barriers by 0.01 eV on average (0.4% of their size, and 0.03 eV at most), and 21 vacancies' formation energies by 0.03 eV on average (1.4% of their size, and 0.13 eV at most). Cells of twice the size moved 14 barriers by 0.09 eV on average (3.0% of their size, and 0.39 eV at most), and 12 vacancies' formation energies by 0.07 eV on average (2.3% of their size, and 0.29 eV at most). VASP in our DFT code's place moved 7 barriers by 0.01 eV on average (0.3% of their size, and 0.02 eV at most), and 4 vacancies' formation energies by 0.01 eV on average (0.3% of their size, and 0.02 eV at most). The search can miss a lower path or form. Of 53 routes that a test searched again, twice as hard and with other potentials, 4 ended with a saddle or a resting form over 0.1 eV lower, and 2 with one that much higher, by up to 23% of the barrier. ", "host": {"name": "C49 TiSi₂", "structure": "ZrSi₂ type (C49)", "space_group": "Cmcm (63)", "r²SCAN lattice constants, Å": [3.527, 13.514, 3.565], "r²SCAN bulk modulus, GPa": 139, "supercell": "120 sites, at least 13.2 Å from their images", "formation energy, eV per atom": {"r²SCAN": -0.55, "PBEsol": -0.67, "RPBE": -0.52, "optB86b-vdW": -0.57}, "r²SCAN mean Bader charges, e": {"Ti": 1.25, "Si": -0.62}, "r²SCAN chemical potentials, in eV from the pure elements'": {"Ti-rich (where Si vacancies cost nothing)": {"Ti": -0.25, "Si": -0.71}, "Si-rich": {"Ti": -1.66, "Si": 0.0}}}, "values": {"migration barrier, eV": {"r²SCAN": 2.16, "PBEsol": 2.04, "RPBE": 2.12, "optB86b-vdW": 2.13}, "solution energy, eV": {"r²SCAN": 4.35, "PBEsol": 4.61, "RPBE": 3.98, "optB86b-vdW": 4.25}, "highest saddle over the guest's own element, eV": {"r²SCAN": 6.51, "PBEsol": 6.65, "RPBE": 6.1, "optB86b-vdW": 6.39}, "directions": "That barrier is for travel along [1 0 0] or any equivalent.", "migration barrier within the (0 1 0) plane or any equivalent, eV": {"r²SCAN": 2.25, "PBEsol": 2.04, "RPBE": 2.13, "optB86b-vdW": 2.17}, "migration barrier in all three dimensions (an upper bound), eV": {"r²SCAN": 3.46, "PBEsol": 3.37, "RPBE": 3.27, "optB86b-vdW": 3.3}, "agreement": "r²SCAN, PBEsol, RPBE and optB86b-vdW put the migration barrier from 2.04 to 2.16 eV, a spread of 6% of r²SCAN's value."}, "rates": {"about": "Each is log₁₀ of a rate in s⁻¹, as ν exp(−E/kT) with that functional's energy. ν is 3.8 THz, the frequency in a sine-shaped well of the limiting hop's r²SCAN height, length and mass. That leaves out the entropy and the number of equivalent hops, which can add two or more decades, and an error of 0.1 eV is 0.75 decades at 400 °C.", "one interstitial's passages over the highest saddle": {"100 °C": {"r²SCAN": -16.6, "PBEsol": -14.9, "RPBE": -16.1, "optB86b-vdW": -16.2}, "400 °C": {"r²SCAN": -3.6, "PBEsol": -2.7, "RPBE": -3.3, "optB86b-vdW": -3.4}, "800 °C": {"r²SCAN": 2.4, "PBEsol": 3.0, "RPBE": 2.6, "optB86b-vdW": 2.6}}}, "the lowest form, in r²SCAN": {"form": "The guest lies off the sites, 1.89 Å from the nearest.", "guest's nearest atoms' distances, Å": {"Si": [2.28, 2.28, 2.29, 2.29, 2.29], "Ti": [2.66, 2.85, 2.85, 2.85, 2.85]}, "guest's Bader charge, e": -1.18, "guest's Bader volume, Å³": 17.7, "guest's moment, μB": 0.0, "relaxation volume, Å³": 34.4, "atoms around the guest (x y z from it, Å)": "Si 2.16 -0.74 0.00; Si -2.16 -0.74 0.00; Si 0.00 2.29 0.00; Si 0.00 -0.82 -2.14; Si 0.00 -0.82 2.14; Ti 0.00 -2.66 0.00; Ti 1.78 1.28 1.82; Ti 1.78 1.28 -1.82; Ti -1.78 1.28 -1.82; Ti -1.78 1.28 1.82"}, "the highest saddle, in r²SCAN": {"on a hop in which": "an atom of Si moves 2.06 Å and the guest moves 1.78 Å", "guest's nearest atoms' distances, Å": {"Si": [2.33, 2.38, 2.39, 2.42, 2.63], "Ti": [2.63, 2.66, 2.81]}, "guest's moment, μB": 0.0, "relaxation volume, Å³": 29.0, "atoms around the guest (x y z from it, Å)": "Si -0.84 0.75 2.04; Si -0.73 -2.26 -0.03; Si 1.00 1.38 -1.67; Si -1.10 0.60 -2.07; Si -2.56 0.59 -0.01; Ti 0.94 -1.49 1.95; Ti 0.97 -1.42 -2.03; Ti -0.81 2.69 -0.08; Si 2.53 0.56 1.64; Si 2.55 -1.86 -0.03; Ti -2.51 -1.37 1.75; Ti -2.54 -1.41 -1.83"}, "path": {"about": "Energies here are r²SCAN's with the quicker settings, over form A, which is the lowest with the final ones. These hops can be repeated without end, and each round advances the guest by 3.53 Å along [1 0 0] on average.", "forms": {"A": {"energy, eV": 0.0, "form": "The guest lies off the sites, 1.89 Å from the nearest."}, "B": {"energy, eV": 1.02, "form": "The guest is on a site of Si, 0.47 Å from its centre. An atom of Si (2.3 Å from the guest) lies off the sites, 2.17 Å from an atom of Si."}}, "hops": [{"from": "A", "to": "B", "in which": "an atom of Si moves 2.06 Å and the guest moves 1.78 Å", "top, eV": 2.15}, {"from": "B", "to": "A", "in which": "an atom of Si moves 2.06 Å and the guest moves 1.78 Å", "top, eV": 2.15}]}, "run_times": ["r²SCAN relaxation of the perfect supercell, in our DFT code (120 atoms): 64 s on 16 vCPUs (AMD EPYC).", "r²SCAN single points at the full cutoff, on the fine mesh with a search for lower electronic states, and on the coarse mesh, in our DFT code, 6 runs (120 to 121 atoms): 28 to 36 s each on one H100.", "single points in PBEsol, RPBE, optB86b-vdW, in our DFT code, 2 runs (120 to 121 atoms): 12 to 27 s each on one H100.", "relaxations of a reference crystal or molecule in each functional, in our DFT code, 8 runs (1 to 8 atoms): 4 to 69 s each on 8 vCPUs (AMD EPYC).", "a search for forms and paths with the learned potential PET-OMat-S 1.0, which only proposes structures, 2 runs (121 atoms): 1,207 to 1,314 s each on 8 vCPUs (AMD EPYC, Intel Xeon).", "a stretch of the search for the lowest path, which is many r²SCAN relaxations and elastic bands, in our DFT code (121 atoms): 312 s on one H100."]}